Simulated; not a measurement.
{"material": "Pnma Na₂S₅(110) on Fd-3m ZnRh₂O₄(110)", "family": "junctions of semiconductors and insulators", "design": {"substrate": "ZnRh2O4", "film": "Na2S5", "fit": 1}, "method": "One abrupt interface between two stoichiometric slabs in vacuum, at 0 K, with the film strained to the substrate. Indices are on the axes of each space group's standard setting. Each crystal was relaxed beforehand in r²SCAN+rVV10 in VASP. The learned potential PET-MAD ranked its faces and endings, and with D3 chose the arrangement, and but for magnetic metals and some other magnets set the film's thinning and inner displacements and each slab's far face, which DFT holds as they are. r²SCAN+rVV10 in our DFT code (PAW, 480 eV, dipole correction) relaxed up to 6 Å on each side of the interface, and the same atoms of each slab alone, for up to three pairs of endings. The values are those of the pair with the highest work of separation less the cost of its two cuts, which is the potential's less what the bare slabs gain in DFT. Band edges are those of the unstrained bulk crystals in HSE06, plus any spin–orbit shift from r²SCAN in VASP, lined up by the atoms' potentials in each slab's middle, and followed to the interface along any field there.", "check_against_measurements": {"summary": "The valence offsets were compared with published measurements on 103 pairs, whatever face was measured, and the conduction offsets on 40, many of them derived from measured gaps. They were 0.91 and 0.93 eV off (root mean square). Half of the valence offsets were within 0.38 eV, but 19 missed by over 1 eV, and the worst by 3.9 eV. Sorted afterwards, those with a face that is said to be made neutral by a partly filled plane, or with a warning of a field, did no better than predicting no change, and those with a gap of over 6 eV were about 1.2 eV off. The work and the dipole are unchecked. About a fifth of the library was added after this comparison: most of its magnets, ordered alloys and semimetals, every crystal of over 24 atoms, and those with Pr, Nd or a noble gas.", "properties": {"valence offset": {"bar": "missed, with a mean error in a change of 0.92 eV, against a bar of 0.35 and 1.76 for predicting no change", "least_change_taken_as_resolved": "0.95 eV"}, "conduction offset": {"bar": "missed, with a mean error in a change of 0.70 eV, against a bar of 0.35 and 1.42 for predicting no change", "least_change_taken_as_resolved": "0.95 eV"}}}, "known_limit": "Our DFT code often warns that a k-mesh, which is shifted off Γ, lacks the crystal's symmetry. For 107 bulk crystals with that warning, the HSE06 gaps were within 0.1 eV of VASP's. Its effect on the slabs is untested.", "warnings": ["Only those faces of Na₂S₅ that have small cells were tried, so it may have one of lower energy.", "Nothing tests how far the two crystals would react in time, or whether this interface could be grown. Other faces, endings or oxygen contents can give very different values."], "caution": "Some of these results are doubtful; see the notes after them.", "substrate": {"formula": "ZnRh2O4", "space_group": "Fd-3m", "lattice_lengths_A": [8.506, 8.506, 8.506], "face": "(110)", "cells_in_the_ending": 1, "outer_planes_before_relaxing": "RhO₂, Zn₂Rh₂O₄ at 1.5 Å, Rh₂O₄ at 3.0 Å (the cut goes through a plane of Rh₂O₄, and leaves it partly filled, with RhO₂)", "on_the_relaxed_bare_face": "each element's outermost atom lies at a depth of 0.0 Å for Rh, 0.3 Å for O and 2.0 Å for Zn", "hse06_gap_eV": 2.93, "r2scan_rvv10_gap_without_spin_orbit_coupling_eV": 1.38, "spin_orbit_coupling_included": true, "bare_ionisation_energy_eV": 6.22, "bare_electron_affinity_eV": 3.29}, "film": {"formula": "Na2S5", "space_group": "Pnma", "lattice_lengths_A": [7.573, 14.385, 5.74], "face": "(110)", "cells_in_the_ending": 1, "outer_planes_before_relaxing": "NaS, S at 0.9 Å, S₃ at 1.5 Å, Na₂ at 2.2 Å (the cut goes through a plane of NaS₂, and leaves it partly filled, with NaS)", "on_the_relaxed_bare_face": "each element's outermost atom lies at a depth of 0.0 Å for S and 0.4 Å for Na", "note": "The lattice lengths are the unstrained crystal's, and the bare levels the strained film's.", "hse06_gap_eV": 2.78, "r2scan_rvv10_gap_without_spin_orbit_coupling_eV": 1.96, "spin_orbit_coupling_included": false, "bare_ionisation_energy_eV": 5.24, "bare_electron_affinity_eV": 2.46}, "fit": "1 cell of Na₂S₅(110) on 2 of ZnRh₂O₄(110), with [001] along [1-10], in 102.3 Å² and 308 atoms; the film is strained by +4.8% and +4.6% in the plane and −3.3% along its normal", "values": {"valence_offset_eV": 0.15, "conduction_offset_eV": -0.0, "work_of_separation_J_per_m2": 1.79, "shortest_distance_across_A": 2.21, "interface_dipole_eV": -0.83, "alignment": "between types I and II, as the two conduction edges are nearly level"}, "standard_errors": {}, "definitions": {"valence_offset_eV": "The film's valence edge less the substrate's.", "conduction_offset_eV": "The film's conduction edge less the substrate's.", "work_of_separation_J_per_m2": "The energy to part the interface into two relaxed slabs, with the film still strained.", "shortest_distance_across_A": "The shortest distance between an atom of the substrate and one of the film.", "interface_dipole_eV": "How far joining raises the film's levels against the substrate's, from where a common vacuum level puts them."}, "search": ["the learned potential PET-MAD, with D3's dispersion, relaxed 64 placings of 3 pairs of endings, and has a work of separation of 1.80 J/m² for this one", "ZnRh₂O₄ ends, before relaxing and in one cell of its face, in RhO₂, Zn₂Rh₂O₄ at 1.5 Å, Rh₂O₄ at 3.0 Å (the cut goes through a plane of Rh₂O₄, and leaves it partly filled, with RhO₂)", "Na₂S₅ ends, before relaxing and in one cell of its face, in NaS, S at 0.9 Å, S₃ at 1.5 Å, Na₂ at 2.2 Å (the cut goes through a plane of NaS₂, and leaves it partly filled, with NaS)"], "other_endings": ["in the same DFT with ZnRh₂O₄ ending in RhO₂, Zn₂Rh₂O₄ at 1.6 Å (the cut goes through a plane of Rh₂O₄, and leaves it partly filled, with RhO₂), which ranks 0.11 J/m² behind: valence offset −0.35 eV, conduction offset −0.51 eV, dipole −1.50 eV and work of separation 1.70 J/m², with a bare ionisation energy of 6.38 eV for ZnRh₂O₄ and Na–O nearest across (its joined cell's furthest atom, of Na, moved 3.24 Å; less sure, for a field in a slab, next to no gap in the joined cell, states deep in a bare slab's gap, a rearranged joined cell, a rearranged bare slab and the start of a reaction or of mixing)", "in the same DFT with ZnRh₂O₄ ending in ZnRhO₂, Rh₂O₄ at 1.5 Å (the cut goes through a plane of Zn₂Rh₂O₄, and leaves it partly filled, with ZnRhO₂), which ranks 0.64 J/m² behind: valence offset −0.35 eV, conduction offset −0.50 eV, dipole −1.12 eV and work of separation 1.22 J/m², with a bare ionisation energy of 6.01 eV for ZnRh₂O₄ and Na–O nearest across (its joined cell's furthest atom, of S, moved 2.16 Å; less sure, for a field in a slab, next to no gap in the joined cell, states deep in a bare slab's gap, a rearranged joined cell, a rearranged bare slab and the start of a reaction or of mixing)"], "bonding": "shortest distance across 2.21 Å (S–Rh, the film's atom first); contacts within 1.17 times their covalent radii and 0.7 Å of both atoms' shortest: S–Rh 4.9 per nm² at 2.21–2.39 Å, Na–O 6.8 per nm² at 2.22–2.62 Å, S–Zn 2.9 per nm² at 2.38–2.41 Å, Na–Zn 1.0 per nm² at 2.64 Å, Na–Rh 2.9 per nm² at 2.85–2.95 Å", "structure": {"cell_A": [[6.014, 0.0, 0.0], [0.0, 17.011, 0.0], [0.0, 0.0, 57.6]], "symbols": "Rh O O Zn Zn Rh Rh O O O O O O Rh Rh O O Zn Zn Rh Rh O O O O O O Rh Rh O O Zn Zn Rh Rh O O O O O O Rh Rh O O Zn Zn Rh Rh O O O O O O Rh Rh O O Zn Zn Rh Rh O O O O O O Rh Rh O O Zn Zn Rh Rh O O O O O O Rh Rh O O Zn Zn Rh Rh O O O O O O Rh Rh O O Zn Zn Rh Rh O O O O O O Rh Rh O O Zn Zn Rh Rh O O O O O O Rh Rh O O Zn Zn Rh Rh O O O O O O Rh Rh O O Zn Zn Rh Rh O O O O O O Rh Rh O O Zn Zn Rh Rh O O O O O O Rh Rh O O Zn Zn Rh Rh O O O O O O Rh Rh O O Zn Zn Rh Rh O O O O O O Rh Rh O O Zn Zn Rh Rh O O O O O O Rh Rh O O Zn Zn Rh Rh O O O O O O Rh S Na S S S S Na Na S S S S S Na Na S S S S S Na Na S S S S S Na Na S S S S S Na Na S S S S S Na Na S S S S S Na Na S S S S S Na Na S S S S S Na Na S S S S S Na Na S S S S S Na Na S S S S Na S", "substrate_atoms": 224, "positions_from_the_learned_potential_A": [[6.01, 3.13, 6.63], [3.01, 1.21, 6.95], [0.0, 1.22, 6.84], [0.0, 6.81, 8.73], [3.01, 4.03, 8.55], [4.48, 1.06, 8.15], [1.53, 1.06, 8.15], [1.36, 3.16, 8.17], [1.63, 7.59, 8.29], [4.65, 3.16, 8.17], [4.39, 7.59, 8.29], [0.0, 1.15, 9.59], [3.01, 0.99, 9.6], [3.01, 7.47, 9.71], [0.0, 3.19, 9.7], [6.01, 5.24, 9.86], [3.01, 5.41, 9.86], [3.01, 2.09, 11.23], [0.0, 8.55, 11.22], [1.5, 5.32, 11.25], [4.51, 5.32, 11.25], [4.41, 7.36, 11.24], [4.64, 3.26, 11.21], [1.61, 7.36, 11.24], [1.38, 3.26, 11.21], [3.01, 5.4, 12.62], [0.0, 5.23, 12.62], [0.0, 3.19, 12.73], [3.01, 7.44, 12.73], [3.01, 0.98, 12.85], [0.0, 1.15, 12.85], [0.0, 6.38, 14.24], [3.01, 4.25, 14.24], [4.51, 1.06, 14.24], [1.5, 1.06, 14.24], [1.39, 3.11, 14.24], [1.62, 7.52, 14.24], [4.63, 3.11, 14.24], [4.39, 7.52, 14.24], [0.0, 1.15, 15.62], [3.01, 0.98, 15.62], [3.01, 7.44, 15.74], [0.0, 3.19, 15.74], [0.0, 5.23, 15.86], [3.01, 5.4, 15.86], [3.01, 2.13, 17.24], [0.0, 0.0, 17.24], [1.5, 5.32, 17.24], [4.51, 5.32, 17.24], [4.39, 7.36, 17.24], [4.63, 3.27, 17.24], [1.62, 7.36, 17.24], [1.39, 3.27, 17.24], [3.01, 5.4, 18.63], [0.0, 5.23, 18.63], [0.0, 3.19, 18.75], [3.01, 7.44, 18.75], [3.01, 0.98, 18.86], [0.0, 1.15, 18.86], [0.0, 6.38, 20.25], [3.01, 4.25, 20.25], [4.51, 1.06, 20.25], [1.5, 1.06, 20.25], [1.39, 3.11, 20.25], [1.62, 7.52, 20.25], [4.63, 3.11, 20.25], [4.39, 7.52, 20.25], [0.0, 1.15, 21.64], [3.01, 0.98, 21.64], [3.01, 7.44, 21.76], [0.0, 3.19, 21.76], [0.0, 5.23, 21.87], [3.01, 5.4, 21.87], [3.01, 2.13, 23.26], [0.0, 0.0, 23.26], [1.5, 5.32, 23.26], [4.51, 5.32, 23.26], [4.39, 7.36, 23.26], [4.63, 3.27, 23.26], [1.62, 7.36, 23.26], [1.39, 3.27, 23.26], [3.01, 5.4, 24.65], [0.0, 5.23, 24.65], [0.0, 3.19, 24.76], [3.01, 7.44, 24.76], [3.01, 0.98, 24.88], [0.0, 1.15, 24.88], [6.01, 6.4, 26.24], [3.01, 4.23, 26.26], [4.51, 1.05, 26.26], [1.51, 1.05, 26.25], [1.41, 3.08, 26.23], [1.62, 7.55, 26.26], [4.62, 3.08, 26.24], [4.38, 7.54, 26.27], [0.0, 1.11, 27.64], [3.0, 0.97, 27.63], [3.0, 7.45, 27.78], [0.01, 3.17, 27.75], [6.0, 5.2, 27.77], [3.02, 5.41, 27.79], [3.01, 2.24, 29.14], [6.0, 16.7, 28.97], [1.48, 5.3, 29.17], [4.52, 5.23, 29.19], [4.41, 7.31, 29.24], [4.61, 3.27, 29.1], [1.63, 7.42, 29.32], [1.41, 3.3, 29.15], [2.97, 5.22, 30.47], [6.01, 5.28, 30.46], [3.19, 7.2, 30.92], [6.01, 11.64, 6.63], [3.01, 9.72, 6.95], [0.0, 9.72, 6.84], [0.0, 15.31, 8.73], [3.01, 12.54, 8.55], [4.48, 9.57, 8.15], [1.53, 9.57, 8.15], [1.36, 11.67, 8.17], [1.63, 16.09, 8.29], [4.65, 11.67, 8.17], [4.39, 16.09, 8.29], [0.0, 9.65, 9.59], [3.01, 9.5, 9.6], [3.01, 15.97, 9.71], [0.0, 11.69, 9.7], [6.01, 13.74, 9.86], [3.01, 13.92, 9.86], [3.01, 10.6, 11.23], [0.0, 0.04, 11.22], [1.5, 13.82, 11.25], [4.51, 13.82, 11.25], [4.41, 15.86, 11.24], [4.64, 11.77, 11.21], [1.61, 15.86, 11.24], [1.38, 11.77, 11.21], [3.01, 13.9, 12.62], [0.0, 13.74, 12.62], [0.0, 11.7, 12.73], [3.01, 15.95, 12.73], [3.01, 9.49, 12.85], [0.0, 9.65, 12.85], [0.0, 14.88, 14.24], [3.01, 12.76, 14.24], [4.51, 9.57, 14.24], [1.5, 9.57, 14.24], [1.39, 11.61, 14.24], [1.62, 16.03, 14.24], [4.63, 11.61, 14.24], [4.39, 16.03, 14.24], [0.0, 9.65, 15.62], [3.01, 9.49, 15.62], [3.01, 15.95, 15.74], [0.0, 11.7, 15.74], [0.0, 13.74, 15.86], [3.01, 13.9, 15.86], [3.01, 10.63, 17.24], [0.0, 8.51, 17.24], [1.5, 13.82, 17.24], [4.51, 13.82, 17.24], [4.39, 15.87, 17.24], [4.63, 11.78, 17.24], [1.62, 15.87, 17.24], [1.39, 11.78, 17.24], [3.01, 13.9, 18.63], [0.0, 13.74, 18.63], [0.0, 11.7, 18.75], [3.01, 15.95, 18.75], [3.01, 9.49, 18.86], [0.0, 9.65, 18.86], [0.0, 14.88, 20.25], [3.01, 12.76, 20.25], [4.51, 9.57, 20.25], [1.5, 9.57, 20.25], [1.39, 11.61, 20.25], [1.62, 16.03, 20.25], [4.63, 11.61, 20.25], [4.39, 16.03, 20.25], [0.0, 9.65, 21.64], [3.01, 9.49, 21.64], [3.01, 15.95, 21.76], [0.0, 11.7, 21.76], [0.0, 13.74, 21.87], [3.01, 13.9, 21.87], [3.01, 10.63, 23.26], [0.0, 8.51, 23.26], [1.5, 13.82, 23.26], [4.51, 13.82, 23.26], [4.39, 15.87, 23.26], [4.63, 11.78, 23.26], [1.62, 15.87, 23.26], [1.39, 11.78, 23.26], [3.01, 13.9, 24.65], [0.0, 13.74, 24.65], [0.0, 11.7, 24.76], [3.01, 15.95, 24.76], [3.01, 9.49, 24.88], [0.0, 9.65, 24.88], [0.0, 14.87, 26.26], [3.0, 12.78, 26.33], [4.5, 9.59, 26.26], [1.51, 9.59, 26.26], [1.39, 11.63, 26.26], [1.62, 16.02, 26.27], [4.63, 11.63, 26.25], [4.38, 16.02, 26.28], [6.01, 9.71, 27.6], [3.0, 9.5, 27.65], [2.99, 15.95, 27.8], [6.01, 11.75, 27.8], [0.0, 13.8, 27.89], [2.97, 13.93, 27.91], [2.99, 10.75, 29.26], [5.99, 8.55, 29.12], [1.47, 13.84, 29.36], [4.5, 13.87, 29.31], [4.32, 15.93, 29.33], [4.53, 11.93, 29.08], [1.66, 15.91, 29.33], [1.42, 11.87, 29.15], [3.0, 13.96, 30.68], [5.97, 13.95, 30.54], [2.98, 15.98, 31.15], [0.17, 8.59, 50.97], [2.58, 10.1, 50.58], [1.68, 7.61, 49.98], [5.28, 9.95, 49.67], [5.94, 15.69, 49.51], [0.25, 11.81, 49.68], [3.91, 13.84, 48.71], [0.88, 5.33, 48.47], [1.55, 15.72, 48.28], [1.87, 11.67, 48.39], [2.42, 0.62, 48.3], [4.57, 7.03, 47.77], [5.97, 2.86, 47.59], [2.09, 8.83, 47.45], [5.09, 0.07, 47.11], [3.05, 5.99, 46.83], [1.57, 1.84, 46.83], [5.48, 8.22, 46.32], [4.93, 14.19, 46.21], [4.57, 10.09, 46.24], [0.94, 12.08, 45.65], [3.91, 3.47, 45.6], [3.27, 14.01, 45.0], [2.93, 9.95, 45.0], [2.36, 15.89, 44.91], [0.24, 5.15, 44.51], [4.86, 1.07, 44.37], [2.74, 7.09, 44.31], [5.74, 15.2, 43.71], [1.85, 4.19, 43.65], [3.24, 0.11, 43.5], [5.37, 6.39, 43.1], [5.94, 12.34, 43.01], [0.26, 8.28, 43.02], [3.92, 10.22, 42.38], [0.91, 1.72, 42.39], [1.55, 12.17, 41.75], [1.89, 8.11, 41.76], [2.47, 14.05, 41.67], [4.57, 3.32, 41.28], [5.98, 16.25, 41.13], [2.09, 5.24, 41.07], [5.09, 13.35, 40.46], [2.98, 2.34, 40.41], [1.56, 15.27, 40.25], [5.46, 4.54, 39.86], [4.9, 10.49, 39.77], [4.56, 6.43, 39.77], [0.91, 8.37, 39.15], [3.91, 16.87, 39.15], [3.27, 10.32, 38.52], [2.93, 6.26, 38.52], [2.36, 12.2, 38.43], [0.24, 1.46, 38.03], [4.86, 14.39, 37.89], [2.74, 3.39, 37.83], [5.74, 11.51, 37.23], [1.85, 0.5, 37.17], [3.24, 13.43, 37.02], [5.37, 2.7, 36.62], [5.94, 8.65, 36.53], [0.39, 4.47, 36.4], [3.78, 6.51, 35.98], [0.83, 15.01, 35.89], [1.66, 8.62, 35.42], [2.02, 4.13, 35.18], [2.52, 10.52, 35.26], [4.61, 16.54, 34.42], [6.0, 12.55, 34.56], [2.28, 1.37, 34.46], [5.15, 9.87, 33.91], [3.03, 15.53, 33.31], [1.65, 11.61, 33.75], [5.69, 0.46, 32.94], [5.33, 7.1, 33.88], [4.59, 2.08, 32.37], [1.21, 3.76, 31.57], [4.58, 13.27, 32.21], [4.17, 6.05, 32.63], [2.87, 1.2, 31.34], [2.23, 6.54, 32.99], [5.59, 9.82, 31.06], [0.31, 7.24, 31.37], [3.52, 9.5, 31.23]], "relaxed_positions_A": [[6.01, 3.13, 6.63], [3.01, 1.21, 6.95], [0.0, 1.22, 6.84], [0.0, 6.81, 8.73], [3.01, 4.03, 8.55], [4.48, 1.06, 8.15], [1.53, 1.06, 8.15], [1.36, 3.16, 8.17], [1.63, 7.59, 8.29], [4.65, 3.16, 8.17], [4.39, 7.59, 8.29], [0.0, 1.15, 9.59], [3.01, 0.99, 9.6], [3.01, 7.47, 9.71], [0.0, 3.19, 9.7], [6.01, 5.24, 9.86], [3.01, 5.41, 9.86], [3.01, 2.09, 11.23], [0.0, 8.55, 11.22], [1.5, 5.32, 11.25], [4.51, 5.32, 11.25], [4.41, 7.36, 11.24], [4.64, 3.26, 11.21], [1.61, 7.36, 11.24], [1.38, 3.26, 11.21], [3.01, 5.4, 12.62], [0.0, 5.23, 12.62], [0.0, 3.19, 12.73], [3.01, 7.44, 12.73], [3.01, 0.98, 12.85], [0.0, 1.15, 12.85], [0.0, 6.38, 14.24], [3.01, 4.25, 14.24], [4.51, 1.06, 14.24], [1.5, 1.06, 14.24], [1.39, 3.11, 14.24], [1.62, 7.52, 14.24], [4.63, 3.11, 14.24], [4.39, 7.52, 14.24], [0.0, 1.15, 15.62], [3.01, 0.98, 15.62], [3.01, 7.44, 15.74], [0.0, 3.19, 15.74], [0.0, 5.23, 15.86], [3.01, 5.4, 15.86], [3.01, 2.13, 17.24], [0.0, 0.0, 17.24], [1.5, 5.32, 17.24], [4.51, 5.32, 17.24], [4.39, 7.36, 17.24], [4.63, 3.27, 17.24], [1.62, 7.36, 17.24], [1.39, 3.27, 17.24], [3.01, 5.4, 18.63], [0.0, 5.23, 18.63], [0.0, 3.19, 18.75], [3.01, 7.44, 18.75], [3.01, 0.98, 18.86], [0.0, 1.15, 18.86], [0.0, 6.38, 20.25], [3.01, 4.25, 20.25], [4.51, 1.06, 20.25], [1.5, 1.06, 20.25], [1.39, 3.11, 20.25], [1.62, 7.52, 20.25], [4.63, 3.11, 20.25], [4.39, 7.52, 20.25], [0.0, 1.15, 21.64], [3.01, 0.98, 21.64], [3.01, 7.44, 21.76], [0.0, 3.19, 21.76], [0.0, 5.23, 21.87], [3.01, 5.4, 21.87], [3.01, 2.13, 23.26], [0.0, 0.0, 23.26], [1.5, 5.32, 23.26], [4.51, 5.32, 23.26], [4.39, 7.36, 23.26], [4.63, 3.27, 23.26], [1.62, 7.36, 23.26], [1.39, 3.27, 23.26], [3.01, 5.4, 24.65], [0.0, 5.23, 24.65], [0.0, 3.19, 24.76], [3.01, 7.44, 24.76], [3.01, 0.98, 24.88], [0.0, 1.15, 24.88], [6.01, 6.42, 26.23], [3.01, 4.24, 26.25], [4.51, 1.05, 26.26], [1.51, 1.05, 26.25], [1.41, 3.09, 26.24], [1.62, 7.55, 26.27], [4.62, 3.08, 26.24], [4.38, 7.54, 26.27], [0.0, 1.13, 27.64], [3.01, 0.96, 27.63], [3.0, 7.46, 27.79], [0.01, 3.18, 27.75], [6.01, 5.22, 27.78], [3.03, 5.41, 27.81], [3.02, 2.22, 29.11], [6.0, 16.71, 28.95], [1.5, 5.32, 29.18], [4.54, 5.24, 29.21], [4.42, 7.32, 29.25], [4.59, 3.31, 29.06], [1.63, 7.43, 29.34], [1.44, 3.35, 29.09], [2.99, 5.24, 30.49], [6.03, 5.33, 30.44], [3.18, 7.21, 30.97], [6.01, 11.64, 6.63], [3.01, 9.72, 6.95], [0.0, 9.72, 6.84], [0.0, 15.31, 8.73], [3.01, 12.54, 8.55], [4.48, 9.57, 8.15], [1.53, 9.57, 8.15], [1.36, 11.67, 8.17], [1.63, 16.09, 8.29], [4.65, 11.67, 8.17], [4.39, 16.09, 8.29], [0.0, 9.65, 9.59], [3.01, 9.5, 9.6], [3.01, 15.97, 9.71], [0.0, 11.69, 9.7], [6.01, 13.74, 9.86], [3.01, 13.92, 9.86], [3.01, 10.6, 11.23], [0.0, 0.04, 11.22], [1.5, 13.82, 11.25], [4.51, 13.82, 11.25], [4.41, 15.86, 11.24], [4.64, 11.77, 11.21], [1.61, 15.86, 11.24], [1.38, 11.77, 11.21], [3.01, 13.9, 12.62], [0.0, 13.74, 12.62], [0.0, 11.7, 12.73], [3.01, 15.95, 12.73], [3.01, 9.49, 12.85], [0.0, 9.65, 12.85], [0.0, 14.88, 14.24], [3.01, 12.76, 14.24], [4.51, 9.57, 14.24], [1.5, 9.57, 14.24], [1.39, 11.61, 14.24], [1.62, 16.03, 14.24], [4.63, 11.61, 14.24], [4.39, 16.03, 14.24], [0.0, 9.65, 15.62], [3.01, 9.49, 15.62], [3.01, 15.95, 15.74], [0.0, 11.7, 15.74], [0.0, 13.74, 15.86], [3.01, 13.9, 15.86], [3.01, 10.63, 17.24], [0.0, 8.51, 17.24], [1.5, 13.82, 17.24], [4.51, 13.82, 17.24], [4.39, 15.87, 17.24], [4.63, 11.78, 17.24], [1.62, 15.87, 17.24], [1.39, 11.78, 17.24], [3.01, 13.9, 18.63], [0.0, 13.74, 18.63], [0.0, 11.7, 18.75], [3.01, 15.95, 18.75], [3.01, 9.49, 18.86], [0.0, 9.65, 18.86], [0.0, 14.88, 20.25], [3.01, 12.76, 20.25], [4.51, 9.57, 20.25], [1.5, 9.57, 20.25], [1.39, 11.61, 20.25], [1.62, 16.03, 20.25], [4.63, 11.61, 20.25], [4.39, 16.03, 20.25], [0.0, 9.65, 21.64], [3.01, 9.49, 21.64], [3.01, 15.95, 21.76], [0.0, 11.7, 21.76], [0.0, 13.74, 21.87], [3.01, 13.9, 21.87], [3.01, 10.63, 23.26], [0.0, 8.51, 23.26], [1.5, 13.82, 23.26], [4.51, 13.82, 23.26], [4.39, 15.87, 23.26], [4.63, 11.78, 23.26], [1.62, 15.87, 23.26], [1.39, 11.78, 23.26], [3.01, 13.9, 24.65], [0.0, 13.74, 24.65], [0.0, 11.7, 24.76], [3.01, 15.95, 24.76], [3.01, 9.49, 24.88], [0.0, 9.65, 24.88], [-0.0, 14.87, 26.25], [3.0, 12.78, 26.31], [4.5, 9.59, 26.26], [1.51, 9.59, 26.26], [1.38, 11.63, 26.27], [1.62, 16.02, 26.28], [4.62, 11.63, 26.26], [4.38, 16.01, 26.28], [6.01, 9.71, 27.61], [3.0, 9.5, 27.66], [3.0, 15.94, 27.81], [6.0, 11.75, 27.8], [-0.01, 13.79, 27.9], [2.97, 13.92, 27.93], [2.98, 10.72, 29.24], [5.99, 8.55, 29.14], [1.47, 13.82, 29.36], [4.5, 13.85, 29.32], [4.34, 15.9, 29.33], [4.53, 11.92, 29.08], [1.66, 15.89, 29.33], [1.42, 11.88, 29.13], [3.0, 13.92, 30.69], [5.98, 13.93, 30.54], [2.93, 15.96, 31.17], [0.28, 8.63, 51.02], [2.69, 10.13, 50.63], [1.8, 7.64, 50.03], [5.4, 9.99, 49.72], [6.05, 15.72, 49.56], [0.36, 11.84, 49.74], [4.02, 13.87, 48.77], [0.99, 5.36, 48.52], [1.66, 15.75, 48.34], [1.98, 11.7, 48.45], [2.53, 0.66, 48.35], [4.68, 7.06, 47.83], [6.09, 2.9, 47.64], [2.2, 8.86, 47.51], [5.21, 0.1, 47.17], [3.16, 6.02, 46.89], [1.68, 1.87, 46.88], [5.59, 8.25, 46.38], [5.04, 14.22, 46.27], [4.68, 10.13, 46.3], [1.05, 12.11, 45.71], [4.02, 3.5, 45.66], [3.38, 14.04, 45.05], [3.04, 9.98, 45.05], [2.47, 15.92, 44.97], [0.35, 5.18, 44.57], [4.97, 1.1, 44.42], [2.85, 7.12, 44.37], [5.86, 15.23, 43.76], [1.96, 4.22, 43.7], [3.36, 0.14, 43.55], [5.48, 6.42, 43.15], [6.05, 12.37, 43.07], [0.37, 8.31, 43.08], [4.03, 10.25, 42.44], [1.02, 1.75, 42.45], [1.67, 12.2, 41.81], [2.01, 8.14, 41.82], [2.58, 14.08, 41.73], [4.69, 3.35, 41.33], [6.09, 16.28, 41.18], [2.2, 5.27, 41.13], [5.21, 13.38, 40.52], [3.09, 2.37, 40.47], [1.68, 15.31, 40.31], [5.58, 4.57, 39.91], [5.02, 10.52, 39.83], [4.67, 6.46, 39.83], [1.02, 8.4, 39.2], [4.03, 16.91, 39.2], [3.38, 10.35, 38.57], [3.04, 6.29, 38.57], [2.47, 12.23, 38.49], [0.35, 1.49, 38.09], [4.97, 14.42, 37.94], [2.85, 3.43, 37.89], [5.86, 11.54, 37.28], [1.96, 0.53, 37.22], [3.36, 13.46, 37.07], [5.48, 2.73, 36.67], [6.05, 8.68, 36.59], [0.52, 4.49, 36.49], [3.71, 6.64, 35.96], [0.91, 14.99, 35.9], [1.68, 8.68, 35.33], [2.14, 4.13, 35.25], [2.6, 10.56, 35.26], [4.67, 16.56, 34.37], [6.06, 12.56, 34.57], [2.33, 1.41, 34.53], [5.2, 9.85, 33.95], [3.24, 15.38, 33.28], [1.72, 11.64, 33.75], [5.72, 0.51, 32.87], [5.37, 7.07, 33.93], [4.54, 2.11, 32.38], [1.29, 3.89, 31.65], [4.61, 13.05, 32.16], [4.21, 6.06, 32.65], [2.87, 1.2, 31.28], [2.25, 6.46, 33.04], [5.57, 9.86, 31.07], [0.34, 7.3, 31.43], [3.49, 9.51, 31.26]], "largest_force_eV_per_A": 0.072}, "notes_on_the_results": {"warnings": ["The slab of ZnRh₂O₄ carries a field, by which its levels are put 0.30 eV higher at the interface than in its middle. The values are less sure for that.", "Alone, the slab of ZnRh₂O₄ has states deep in its gap, as a face that isn't fully reconstructed does. Its bare levels, the dipole and the work may therefore be far from a real surface's, and so may the line-up where the crystals hardly bond.", "Na₂S₅'s bare levels, and so the dipole, are those of its partly filled plane, and may be far from a real surface's. So may the line-up, where the crystals hardly bond.", "The joined cell has next to no gap in r²SCAN, so the offsets depend on how the states there are filled.", "The joined cell has rearranged, moving an atom of S in Na₂S₅ by 2.3 Å, and another search could end elsewhere.", "The crystals have begun to react or mix, and the values include that. These atoms have lost at least half of their shortest bonds to their own crystal, and are bonded to the other: 2 S of Na₂S₅ (from S to Rh)."]}, "run_times": ["structure search with the learned potential PET-MAD and D3 (308 atoms): 1,703 s on 16 vCPUs (AMD EPYC).", "r²SCAN+rVV10 potentials and edges of a bulk crystal in our DFT code, 2 runs (14 to 28 atoms): 10 to 12 s each on 16 vCPUs (AMD EPYC).", "HSE06 band edges of a bulk crystal in our DFT code (14 atoms): 31 s on 16 vCPUs (Intel Xeon).", "HSE06 band edges of a bulk crystal in our DFT code (28 atoms): 9 s on 60 vCPUs (AMD EPYC).", "r²SCAN+rVV10 relaxation of a slab in our DFT code, 4 runs (308 atoms): 514 to 3,041 s each on 60 vCPUs (AMD EPYC, Intel Xeon).", "r²SCAN+rVV10 single point of a slab in our DFT code, 3 runs (308 atoms): 276 to 346 s each on 60 vCPUs (Intel Xeon).", "r²SCAN+rVV10 relaxation of a slab in our DFT code, 4 runs (84 to 224 atoms): 106 to 1,822 s each on 16 vCPUs (AMD EPYC, Intel Xeon).", "r²SCAN+rVV10 single point of a slab in our DFT code, 4 runs (84 to 224 atoms): 52 to 466 s each on 16 vCPUs (Intel Xeon)."]}